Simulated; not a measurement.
{"material": "amorphous Si₂₀Ge₁₄Sb₁₀S₄₅.₉Se₁₀.₁", "family": "chalcogenide glasses", "design": {"Ge": 14, "As": 0, "Sb": 10, "Si": 20, "Ga": 0, "chalcogens": {"S": 82, "Se": 18}}, "nominal_atomic_percent": {"Si": 20, "Ge": 14, "Sb": 10, "S": 45.92, "Se": 10.08}, "method": "One small cell of this glass, which a learned potential quenched from the melt. r²SCAN-D3 in the DFT code relaxed the atoms without spin, in a cell whose volume the potential had set, and HSE06 was run on the result. A gap lies between a cell's highest filled and lowest empty levels at Γ. The gap without tail states leaves about four orbitals per hundred atoms out of each band. The formation energy is from the elements' crystals, with no correction. The quench is many orders of magnitude faster than any real melt's, and the glass has no hydrogen or pores, so a deposited film may be denser or lighter. This composition may crystallise or unmix when it is really melted. In tests r²SCAN-D3 lowered the potential's resting cells by 20 to 75 meV/atom, so the potential's structures are approximate.", "check_against_measurements": "None of these values has been checked against measurements.", "atoms_in_the_cell": {"Ge": 12, "S": 37, "Sb": 8, "Se": 8, "Si": 16}, "shows_crystalline_order": false, "formation_energy_ev_per_atom": -0.384, "r2scan_gap_ev": 0.829, "r2scan_gap_without_tail_states_ev": 1.704, "hse06_gap_ev": 1.107, "hse06_gap_without_tail_states_ev": 2.089, "relaxation": {"converged": true, "steps": 16, "energy_change_ev": -1.351, "largest_force_left_ev_per_angstrom": 0.05}, "structure_from_the_learned_potential": {"cubic_cell_side_angstrom": 13.484, "positions_angstrom": {"Ge": [[0.721, 2.452, 8.012], [12.571, 13.3, 2.072], [1.843, 12.834, 5.049], [10.61, 4.524, 4.801], [5.379, 4.943, 6.571], [12.236, 0.788, 4.729], [12.923, 4.847, 3.957], [12.81, 4.233, 9.099], [0.678, 8.442, 4.47], [0.635, 0.605, 11.864], [2.363, 0.492, 1.534], [12.668, 9.749, 6.07]], "S": [[0.819, 7.237, 12.818], [6.372, 0.721, 7.218], [6.886, 0.98, 0.184], [13.279, 8.287, 2.374], [0.449, 1.374, 0.669], [6.028, 11.033, 13.032], [7.027, 2.464, 3.401], [7.578, 6.791, 9.401], [5.543, 8.625, 2.275], [9.302, 12.574, 7.604], [10.174, 2.22, 4.95], [11.082, 11.002, 4.907], [0.248, 2.62, 4.525], [5.548, 5.407, 4.319], [10.919, 7.425, 10.868], [2.838, 4.356, 12.934], [10.0, 2.201, 1.379], [2.816, 6.446, 2.249], [4.038, 12.399, 5.484], [3.66, 0.227, 13.211], [3.545, 2.356, 6.289], [8.079, 6.184, 12.524], [11.656, 10.65, 9.748], [8.86, 13.1, 3.044], [5.124, 12.133, 2.435], [8.507, 9.581, 11.258], [3.341, 1.949, 2.922], [8.958, 5.317, 3.494], [4.83, 7.137, 11.762], [9.395, 9.084, 7.432], [6.312, 10.904, 8.578], [11.386, 10.448, 12.983], [5.607, 4.15, 10.675], [2.299, 5.628, 10.009], [2.942, 9.756, 0.78], [2.817, 9.25, 4.32], [7.517, 3.984, 6.528]], "Sb": [[12.854, 6.707, 7.826], [12.485, 0.435, 7.554], [9.138, 13.471, 0.626], [6.948, 9.035, 7.079], [0.711, 11.687, 7.216], [1.115, 6.065, 5.65], [10.191, 5.725, 7.187], [2.324, 1.838, 10.06]], "Se": [[1.325, 12.115, 2.724], [1.073, 11.735, 11.872], [12.878, 4.101, 11.56], [11.76, 0.398, 11.392], [10.539, 3.62, 8.622], [7.383, 11.009, 5.262], [13.262, 4.722, 1.598], [3.352, 13.17, 8.952]], "Si": [[3.927, 5.264, 11.343], [12.332, 11.677, 11.497], [0.847, 6.713, 1.42], [2.21, 1.678, 4.72], [10.629, 9.52, 11.222], [8.799, 7.491, 11.007], [4.938, 10.377, 1.242], [7.218, 12.276, 7.268], [5.517, 12.898, 0.475], [9.522, 10.881, 6.314], [3.414, 8.481, 2.434], [1.253, 5.35, 11.872], [7.34, 4.311, 4.444], [6.511, 6.034, 11.099], [9.014, 1.715, 3.188], [4.263, 0.41, 6.97]]}}, "structure_relaxed_by_dft": {"cubic_cell_side_angstrom": 13.484, "positions_angstrom": {"Ge": [[0.559, 2.52, 7.709], [12.645, 13.414, 1.663], [1.96, 12.404, 5.039], [10.745, 4.187, 4.997], [5.175, 5.058, 5.994], [12.387, 0.464, 4.552], [13.087, 4.537, 4.181], [12.666, 4.088, 9.078], [0.644, 8.461, 4.79], [0.562, 0.857, 11.635], [2.348, 0.532, 1.32], [12.651, 9.756, 6.519]], "S": [[0.559, 7.3, 13.05], [6.559, 0.846, 7.176], [6.965, 0.804, 0.011], [13.279, 8.497, 2.656], [0.544, 1.623, 0.491], [5.765, 10.911, 12.912], [7.152, 2.202, 3.555], [7.556, 6.987, 9.478], [5.55, 8.643, 2.468], [9.354, 12.563, 7.614], [10.352, 1.868, 4.895], [11.175, 10.935, 4.984], [0.413, 2.35, 4.181], [5.688, 5.24, 3.762], [10.925, 7.38, 11.076], [2.754, 4.522, 12.949], [9.94, 2.183, 1.266], [2.663, 6.414, 2.38], [4.221, 12.393, 5.681], [3.741, 0.38, 13.056], [3.654, 2.388, 6.094], [7.995, 6.098, 12.524], [11.685, 10.581, 9.812], [8.998, 12.919, 2.914], [5.11, 12.137, 2.328], [8.604, 9.593, 11.528], [3.456, 1.743, 2.822], [9.247, 5.026, 3.515], [4.802, 7.353, 11.853], [9.375, 9.032, 7.355], [6.281, 11.026, 8.65], [11.615, 10.481, 13.046], [5.344, 4.419, 10.546], [2.047, 6.074, 10.177], [2.904, 9.596, 0.929], [2.862, 9.15, 4.547], [7.279, 4.194, 6.442]], "Sb": [[12.727, 6.571, 7.966], [12.551, 0.307, 7.375], [9.272, 13.406, 0.499], [6.911, 9.157, 7.176], [0.876, 11.708, 7.469], [1.08, 5.952, 5.837], [10.122, 5.536, 7.24], [2.162, 2.223, 9.769]], "Se": [[1.2, 12.128, 2.101], [1.149, 11.973, 11.643], [12.803, 4.12, 11.604], [11.658, 0.406, 11.36], [10.284, 3.663, 8.972], [7.399, 11.06, 5.318], [12.952, 4.926, 1.838], [3.574, 0.146, 9.058]], "Si": [[3.728, 5.562, 11.38], [12.418, 11.738, 11.476], [0.675, 6.841, 1.666], [2.361, 1.368, 4.637], [10.731, 9.507, 11.369], [8.819, 7.514, 11.163], [4.882, 10.286, 1.266], [7.256, 12.366, 7.315], [5.473, 12.841, 0.347], [9.574, 10.881, 6.296], [3.402, 8.409, 2.636], [1.062, 5.468, 12.014], [7.439, 4.186, 4.314], [6.398, 6.175, 11.113], [9.111, 1.54, 3.121], [4.401, 0.543, 6.973]]}}, "run_times": ["a learned potential's quench at 0.5 K/ps in LAMMPS, 4 melts to a run, 4 runs (399 to 401 atoms): 5,370 to 5,612 s each on 4 vCPUs (AMD EPYC).", "a learned potential's quench of 6 small cells in LAMMPS (80 atoms): 194 s on 4 vCPUs (AMD EPYC).", "r²SCAN-D3 relaxation, 6 runs (79 to 81 atoms): 52 to 640 s each on 16 vCPUs (Intel Xeon).", "r²SCAN-D3 single point, 6 runs (79 to 81 atoms): 8 to 12 s each on 16 vCPUs (AMD EPYC, Intel Xeon).", "HSE06 single point, 6 runs (79 to 81 atoms): 20 to 44 s each on 16 vCPUs (AMD EPYC, Intel Xeon)."]}